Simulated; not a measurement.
{"material": "Fm-3m Al(100) on Amm2 BaTiO₃(100)", "family": "metals on semiconductors and insulators", "design": {"substrate": "BaTiO3 Amm2", "film": "Al", "fit": 1}, "method": "One abrupt interface between two stoichiometric slabs in vacuum, at 0 K, with the film strained to the substrate. Indices are on the axes of each space group's standard setting. Each crystal was relaxed beforehand in r²SCAN+rVV10 in VASP. The learned potential PET-MAD ranked its faces and endings, and with D3 chose the arrangement, and but for magnetic metals and some other magnets set the film's thinning and inner displacements and each slab's far face, which DFT holds as they are. r²SCAN+rVV10 in our DFT code (PAW, 480 eV, dipole correction) relaxed up to 6 Å on each side of the interface, and the same atoms of each slab alone, for up to three pairs of endings. The values are those of the pair with the highest work of separation less the cost of its two cuts, which is the potential's less what the bare slabs gain in DFT. Band edges are those of the unstrained bulk crystals in HSE06, plus any spin–orbit shift from r²SCAN in VASP, lined up by the atoms' potentials in each slab's middle, and followed to the interface along any field there.", "check_against_measurements": {"summary": "The barriers were compared with published measurements on 249 pairs, whatever face was measured and with a pair's two barriers related by its measured gap, and were 0.45 eV off for electrons and 0.53 for holes (root mean square), with the largest misses on wide gaps. Their differences between two substrates under one metal beat predicting none, though for electrons only narrowly without the gaps of over 5 eV, but those between two metals on one substrate didn't: they were 0.44 eV off against 0.38, though 70% of those measured at 0.2 eV or more had the right sign. The works were compared with those of 62 pairs, mostly from liquid drops on ceramics or glass and then raised by 28% (the median by which the solid metals' calculated surface energies exceed their liquids' measured surface tensions), and were 0.76 J/m² too high on average, most of all on nitrides, SiC and diamond, and their differences were worse than predicting none (1.04 against 0.54 J/m²). The dipole is unchecked. Where two metals' barriers were calculated to differ by 0.65 eV or more, the measured difference was typically a third of that, so a ranking of metals is the calculation's, and may not hold in real contacts. The 25 electron barriers that were calculated at 0.6 eV or less, with 1.5 eV or more for holes, were 0.5 eV too low on average. About a fifth of the library was added after this comparison: most of its magnets, ordered alloys and semimetals, every crystal of over 24 atoms, and those with Pr, Nd or a noble gas. Eleven electron barriers with those metals, seven of them Cr's, were then 0.77 eV off, or 0.43 without Cr on BN, which was 2.2 eV too low. Three more were stopped unfinished.", "properties": {"electron barrier": {"bar": "missed, with an error in a change of substrate of 0.63 eV, against a bar of 0.40 and 1.31 for predicting no change", "least_change_taken_as_resolved": "0.65 eV"}, "hole barrier": {"bar": "missed, with an error in a change of substrate of 0.80 eV, against a bar of 0.40 and 1.71 for predicting no change", "least_change_taken_as_resolved": "0.8 eV"}}, "failed": {"a barrier's change between two metals on one substrate": "an error of 0.44 eV, against a bar of 0.40 and 0.38 for predicting no change", "work of separation": "an error in a change of 1.04 J/m², against a bar of 0.45 and 0.54 for predicting no change"}}, "warnings": ["Nothing tests how far the two crystals would react in time, or whether this interface could be grown. Other faces, endings or oxygen contents can give very different values."], "caution": "Some of these results are doubtful; see the notes after them.", "substrate": {"formula": "BaTiO3", "space_group": "Amm2", "lattice_lengths_A": [3.972, 5.668, 5.683], "face": "(100)", "cells_in_the_ending": 1, "outer_planes_before_relaxing": "TiO₂, BaO at 2.0 Å", "on_the_relaxed_bare_face": "each element's outermost atom lies at a depth of 0.0 Å for O, 0.1 Å for Ti and 1.9 Å for Ba", "hse06_gap_eV": 3.52, "r2scan_rvv10_gap_without_spin_orbit_coupling_eV": 2.44, "spin_orbit_coupling_included": true, "bare_ionisation_energy_eV": 7.5, "bare_electron_affinity_eV": 3.99}, "film": {"formula": "Al", "space_group": "Fm-3m", "lattice_lengths_A": [3.978, 3.978, 3.978], "face": "(100)", "cells_in_the_ending": 1, "outer_planes_before_relaxing": "Al, Al at 2.0 Å", "note": "The lattice lengths are the unstrained crystal's, and the bare levels the strained film's.", "bare_work_function_eV": 4.33}, "fit": "2 cells of Al(100) on 1 of BaTiO₃(100), with [010] along [011], in 16.1 Å² and 37 atoms; the film is strained by +1.0% and +0.8% in the plane and −0.9% along its normal", "values": {"electron_barrier_eV": 0.33, "hole_barrier_eV": 3.18, "work_of_separation_J_per_m2": 1.85, "shortest_distance_across_A": 1.87, "interface_dipole_eV": 0.01}, "standard_errors": {"electron_barrier_eV": 0.2, "hole_barrier_eV": 0.2, "interface_dipole_eV": 0.2}, "definitions": {"electron_barrier_eV": "The substrate's conduction edge less the Fermi level.", "hole_barrier_eV": "The Fermi level less the substrate's valence edge.", "work_of_separation_J_per_m2": "The energy to part the interface into two relaxed slabs, with the film still strained.", "shortest_distance_across_A": "The shortest distance between an atom of the substrate and one of the film.", "interface_dipole_eV": "How far joining raises the film's levels against the substrate's, from where a common vacuum level puts them.", "standard_errors": "Rough allowances for tied endings, a field in a slab, charge in r²SCAN's bands or a semimetal's gap on the k-mesh. They aren't statistical, and leave out the method's own error."}, "search": ["the learned potential PET-MAD, with D3's dispersion, relaxed 32 placings of 2 pairs of endings, and has a work of separation of 2.02 J/m² for this one", "BaTiO₃ ends, before relaxing and in one cell of its face, in TiO₂, BaO at 2.0 Å"], "other_endings": ["in the same DFT with BaTiO₃ ending in BaO, TiO₂ at 2.0 Å, which ranks 1.45 J/m² behind: electron barrier 3.08 eV, hole barrier 0.43 eV, dipole +0.85 eV and work of separation 0.41 J/m², with a bare ionisation energy of 3.91 eV for BaTiO₃ and Al–O nearest across (its joined cell's furthest atom, of Al, moved 0.13 Å; less sure, for a field in a slab)"], "bonding": "shortest distance across 1.87 Å (Al–O, the film's atom first); contacts within 1.17 times their covalent radii and 0.7 Å of both atoms' shortest: Al–O 12.4 per nm² at 1.87 Å", "structure": {"cell_A": [[4.013, 0.0, 0.0], [0.011, 4.013, 0.0], [0.0, 0.0, 43.2]], "symbols": "Ba O Ti O O Ba O Ti O O Ba O Ti O O Ba O Ti O O Ba O Ti O O Al Al Al Al Al Al Al Al Al Al Al Al", "substrate_atoms": 25, "positions_from_the_learned_potential_A": [[0.02, 4.01, 6.79], [2.07, 2.06, 6.74], [1.98, 1.97, 8.63], [2.05, 0.07, 8.65], [0.07, 2.05, 8.65], [0.01, 0.0, 10.68], [2.07, 2.06, 10.68], [1.97, 1.97, 12.65], [2.06, 0.08, 12.65], [0.09, 2.06, 12.65], [0.01, 0.01, 14.63], [2.07, 2.06, 14.63], [1.97, 1.97, 16.62], [2.06, 0.08, 16.62], [0.09, 2.06, 16.62], [0.01, 0.01, 18.6], [2.07, 2.06, 18.6], [1.98, 1.98, 20.54], [2.06, 0.09, 20.61], [0.09, 2.06, 20.61], [0.03, 0.03, 22.56], [2.06, 2.06, 22.59], [2.05, 2.05, 24.51], [2.05, 0.04, 24.64], [0.05, 2.05, 24.64], [0.06, 0.05, 36.46], [0.06, 2.06, 34.44], [0.05, 0.05, 32.44], [0.06, 2.06, 30.45], [0.05, 0.05, 28.42], [0.05, 2.05, 26.52], [2.07, 2.05, 36.46], [2.06, 0.05, 34.44], [2.07, 2.06, 32.44], [2.06, 0.05, 30.45], [2.06, 2.06, 28.52], [2.05, 0.04, 26.52]], "relaxed_positions_A": [[0.02, 4.01, 6.79], [2.07, 2.06, 6.74], [1.98, 1.97, 8.63], [2.05, 0.07, 8.65], [0.07, 2.05, 8.65], [0.01, 0.0, 10.68], [2.07, 2.06, 10.68], [1.97, 1.97, 12.65], [2.06, 0.08, 12.65], [0.09, 2.06, 12.65], [0.01, 0.01, 14.63], [2.07, 2.06, 14.63], [1.97, 1.97, 16.62], [2.06, 0.08, 16.62], [0.09, 2.06, 16.62], [0.01, 0.01, 18.6], [2.07, 2.06, 18.6], [2.08, 2.08, 20.57], [2.02, 0.0, 20.61], [0.01, 2.02, 20.61], [0.04, 0.04, 22.56], [2.04, 2.03, 22.59], [2.05, 2.04, 24.52], [2.04, 0.03, 24.65], [0.04, 2.04, 24.65], [0.04, 0.04, 36.59], [0.04, 2.04, 34.58], [0.04, 0.04, 32.58], [0.04, 2.05, 30.5], [0.04, 0.04, 28.44], [0.04, 2.04, 26.52], [2.05, 2.04, 36.59], [2.05, 0.04, 34.58], [2.05, 2.05, 32.58], [2.05, 0.04, 30.5], [2.05, 2.04, 28.55], [2.04, 0.04, 26.52]], "largest_force_eV_per_A": 0.053}, "notes_on_the_results": {"known_limit": "Against measurements of liquid metals on crystals with a gap, this method's works of separation did worse than predicting no change. They are those of ideal, clean faces, and can be many times the measured ones, above all on diamond, SiC and nitrides. ", "warnings": ["The Fermi level has reached r²SCAN's own conduction band, whose carriers hold it back, so the barriers are less sure. The edges are read just behind the relaxed atoms."]}, "run_times": ["structure search with the learned potential PET-MAD and D3 (37 atoms): 136 s on 16 vCPUs (AMD EPYC).", "r²SCAN+rVV10 potentials and edges of a bulk crystal in our DFT code (5 atoms): 17 s on 16 vCPUs (Intel Xeon).", "HSE06 band edges of a bulk crystal in our DFT code (5 atoms): 19 s on 16 vCPUs (Intel Xeon).", "r²SCAN+rVV10 relaxation of a slab in our DFT code, 5 runs (12 to 37 atoms): 16 to 84 s each on 16 vCPUs (AMD EPYC).", "r²SCAN+rVV10 single point of a slab in our DFT code, 5 runs (12 to 37 atoms): 7 to 58 s each on 16 vCPUs (AMD EPYC)."]}